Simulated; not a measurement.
{"material": "WIr", "structure_type": "space group Pmma", "space_group": "Pmma (51)", "method": "Plane-wave PAW DFT, on a perfect, fully ordered crystal. r²SCAN, PBEsol and RPBE each relaxed it at 0 K within its space group, and searched its primitive cell for a lower electronic or magnetic state. Each keeps its own lattice. The main method is r²SCAN, whose lattice and moments any further method takes, with no such search. Spin–orbit coupling is left out unless it's named. The values are thermal means at 295 K over the interpolated bands' Fermi surface, of both spins. ρλ is the resistivity times the mean free path if every state has the same path, and at equal specularity and reflection a lower one usually means that walls and grain boundaries cost less. Its mean is that of the mean conductivity. The ballistic conductance is per area of the named plane. Sheets are counted in the double-zone scheme where the space group sticks bands together. A separate HSE06 run did search for a lower state, and the doubts give its result. These values have no lab check of their own.", "conventional_cell_by_method": {"r²SCAN": {"a_A": 4.457, "b_A": 2.7667, "c_A": 4.8272}, "PBEsol": {"a_A": 4.4409, "b_A": 2.7571, "c_A": 4.8073}, "RPBE": {"a_A": 4.5005, "b_A": 2.7947, "c_A": 4.8754}}, "primitive_cell_in_r²SCAN": {"vectors_A": [[4.457, 0.0, 0.0], [0.0, 2.7667, 0.0], [0.0, 0.0, 4.8272]], "fractional_sites": [["W", 0.25, 0.0, 0.1725], ["W", 0.75, 0.0, 0.8275], ["Ir", 0.25, 0.5, 0.6768], ["Ir", 0.75, 0.5, 0.3232]]}, "by_method": {"r²SCAN": {"rho_lambda_1e-16_ohm_m2": {"along a": 6.9, "along b": 6.9, "along c": 9.29, "mean": 7.55}, "ballistic_conductance_1e15_S_m2": {"(001)": 0.795, "(100)": 1.01, "(010)": 1.0, "(110)": 1.06, "(101)": 0.958, "(011)": 0.992, "(111)": 1.03, "mean over all planes": 0.994}, "area_of_both_spins_per_A2": 40.5, "mean_speed_1e5_m_s": 6.89, "states_per_eV_and_atom": 0.596}, "PBEsol": {"rho_lambda_1e-16_ohm_m2": {"along a": 6.75, "along b": 6.79, "along c": 9.14, "mean": 7.41}, "ballistic_conductance_1e15_S_m2": {"(001)": 0.809, "(100)": 1.03, "(010)": 1.02, "(110)": 1.08, "(101)": 0.978, "(011)": 1.01, "(111)": 1.05, "mean over all planes": 1.01}, "area_of_both_spins_per_A2": 41.2, "mean_speed_1e5_m_s": 6.76, "states_per_eV_and_atom": 0.61}, "RPBE": {"rho_lambda_1e-16_ohm_m2": {"along a": 7.02, "along b": 7.05, "along c": 9.54, "mean": 7.71}, "ballistic_conductance_1e15_S_m2": {"(001)": 0.774, "(100)": 0.992, "(010)": 0.981, "(110)": 1.03, "(101)": 0.939, "(011)": 0.97, "(111)": 1.01, "mean over all planes": 0.972}, "area_of_both_spins_per_A2": 39.6, "mean_speed_1e5_m_s": 6.43, "states_per_eV_and_atom": 0.644}, "r²SCAN with spin–orbit coupling": {"rho_lambda_1e-16_ohm_m2": {"along a": 8.74, "along b": 7.2, "along c": 9.87, "mean": 8.46}, "ballistic_conductance_1e15_S_m2": {"(001)": 0.741, "(100)": 0.829, "(010)": 0.933, "(110)": 0.956, "(101)": 0.831, "(011)": 0.924, "(111)": 0.939, "mean over all planes": 0.886}, "area_of_both_spins_per_A2": 36.1, "mean_speed_1e5_m_s": 6.22, "states_per_eV_and_atom": 0.587}, "LAK": {"rho_lambda_1e-16_ohm_m2": {"along a": 7.12, "along b": 7.24, "along c": 9.7, "mean": 7.86}, "ballistic_conductance_1e15_S_m2": {"(001)": 0.761, "(100)": 0.976, "(010)": 0.955, "(110)": 1.01, "(101)": 0.92, "(011)": 0.95, "(111)": 0.989, "mean over all planes": 0.954}, "area_of_both_spins_per_A2": 38.9, "mean_speed_1e5_m_s": 6.81, "states_per_eV_and_atom": 0.582}, "TASK": {"rho_lambda_1e-16_ohm_m2": {"along a": 6.88, "along b": 6.83, "along c": 9.16, "mean": 7.48}, "ballistic_conductance_1e15_S_m2": {"(001)": 0.803, "(100)": 1.02, "(010)": 1.01, "(110)": 1.06, "(101)": 0.966, "(011)": 1.0, "(111)": 1.04, "mean over all planes": 1.0}, "area_of_both_spins_per_A2": 40.9, "mean_speed_1e5_m_s": 7.25, "states_per_eV_and_atom": 0.571}, "HSE06": {"rho_lambda_1e-16_ohm_m2": {"along a": 7.12, "along b": 6.95, "along c": 9.85, "mean": 7.77}, "ballistic_conductance_1e15_S_m2": {"(001)": 0.754, "(100)": 0.978, "(010)": 0.985, "(110)": 1.03, "(101)": 0.919, "(011)": 0.97, "(111)": 1.01, "mean over all planes": 0.965}, "area_of_both_spins_per_A2": 39.3, "mean_speed_1e5_m_s": 7.87, "states_per_eV_and_atom": 0.508}}, "mean_rho_lambda": {"range_across_methods_as_percent_of_their_mean": 14.0, "over_copper's_in_the_same_functional": {"r²SCAN": 1.15, "PBEsol": 1.14, "RPBE": 1.11, "r²SCAN with spin–orbit coupling": 1.29, "LAK": 1.19, "TASK": 1.14, "HSE06": 1.18}}, "sheets_in_r²SCAN_at_0_K_with_at_least_1_percent_of_the_area": [{"copies": 1, "form": "open", "percent_of_the_area": 64.0, "mean_speed_1e5_m_s": 6.84}, {"copies": 1, "form": "open", "percent_of_the_area": 14.0, "mean_speed_1e5_m_s": 5.82}, {"copies": 2, "form": "closed, around holes", "percent_of_the_area": 19.0, "mean_speed_1e5_m_s": 7.71}, {"copies": 2, "form": "closed, around holes", "percent_of_the_area": 3.1, "mean_speed_1e5_m_s": 7.34}], "percent_of_the_projected_states_within_0.1_eV_of_the_Fermi_level_in_r²SCAN": {"W s": 3, "W p": 4, "W d": 54, "Ir s": 2, "Ir p": 5, "Ir d": 33}, "notes_on_the_results": {"doubts": ["In HSE06 the program warned of a possible lower state, with a gap or unpaired spins, though true metals can get that warning too. A search of the primitive cell found none."]}, "run_times": ["r²SCAN relaxation of the crystal, with a search for lower electronic states, in the DFT code (4 atoms): 258 s on 32 vCPUs (Intel Xeon).", "PBEsol relaxation of the crystal, with a search for lower electronic states, in the DFT code (4 atoms): 37 s on 32 vCPUs (AMD EPYC).", "RPBE relaxation of the crystal, with a search for lower electronic states, in the DFT code (4 atoms): 136 s on 32 vCPUs (Intel Xeon).", "r²SCAN Fermi surface, in the DFT code (4 atoms): 45 s on 16 vCPUs (Intel Xeon Platinum 8488C).", "PBEsol Fermi surface, in the DFT code (4 atoms): 15 s on 16 vCPUs (Intel Xeon Platinum 8488C).", "RPBE Fermi surface, in the DFT code (4 atoms): 7 s on 16 vCPUs (AMD EPYC).", "r²SCAN with spin–orbit coupling Fermi surface, in the DFT code (4 atoms): 100 s on 16 vCPUs (Intel Xeon Platinum 8488C).", "LAK Fermi surface, in the DFT code (4 atoms): 25 s on 16 vCPUs (Intel Xeon Platinum 8488C).", "TASK Fermi surface, in the DFT code (4 atoms): 23 s on 16 vCPUs (Intel Xeon Platinum 8488C).", "HSE06 Fermi surface, in the DFT code (4 atoms): 69 s on 16 vCPUs (Intel Xeon 6975P-C).", "HSE06 Fermi surface after a search for lower electronic states, in the DFT code (4 atoms): 107 s on 16 vCPUs (Intel Xeon)."]}